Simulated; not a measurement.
{"formula": "Al2(SeO3)3", "space_group": "P6_3/m", "property": "lattice thermal conductivity", "of": {"temperature_K": 300}, "method": {"name": "the phonons' Boltzmann equation with three-phonon, four-phonon and isotope scattering, and wave-like tunnelling between branches, on forces from r²SCAN", "program": "The DFT code, phono3py 4.13 and FourPhonon 1.3, with our own scripts for the force constants", "known_error": "In our test of r²SCAN near 300 K on 44 crystals that are bonded in three dimensions, it lay typically 13% above single crystals' measured values and 50% above polycrystals', and one in ten was off by a factor of 2."}, "notes": ["The crystal is taken as perfectly ordered, and any mixing of its elements on one kind of site, as in a solid solution, would usually lower the conductivity, and greatly if their masses differ widely.", "The conductivity is a mean over directions, for the perfect lattice as it is at 0 K, whether or not that survives to this temperature.", "The force constants were fitted to the forces in 50 randomly displaced supercells, with Born charges found by perturbation theory with r²SCAN.", "The strongest bonds set the cubic forces' share, which says little of a loosely held atom.", "The carriers' medians are weighted by the heat that each mode carries, and that of the free path needn't be the product of the other two. These medians follow whichever modes still carry the heat, so more scattering can raise them.", "The carriers' speed along a direction is only its part that way, and the figures that name no direction are of the mean.", "Branches are counted from the lowest at each wavevector.", "The phonons' mesh has 175 wavevectors, and a listed mode's share of the heat is that of all its equivalent wavevectors together. The modes nearest Γ also stand for the longer waves that the mesh misses, so their shares, and those of the lowest frequencies, depend on the mesh.", "Tunnelling between branches is in the conductivity, and is left out of the shares of the heat and of the medians.", "An element's sites are numbered in the order in which the structure lists them.", "Wavevectors q are in the reciprocal axes of the conventional cell.", "The remaining notes are on the crystal's structure and ground state.", "The gap in r²SCAN is typically 20 to 30% too narrow, by our tests."], "values": {"conductivity_W_per_m_K": 6.2, "conductivity_by_axis_W_per_m_K": {"a": 3.1, "b": 3.1, "c": 12}, "isotopically_pure_conductivity_W_per_m_K": 6.3, "conductivity_in_100_nm_grains_W_per_m_K": 3.9, "conductivity_by_axis_within_one_100_nm_grain_W_per_m_K": {"a": 1.9, "b": 1.9, "c": 7.8}, "frequency_below_which_heat_is_carried_in_100_nm_grains_cm-1": {"50%": 67, "90%": 154}, "percent_of_heat_by_the_lowest_three_branches_in_100_nm_grains": 71, "lattice_thermal_diffusivity_mm2_per_s": 2.8, "isochoric_heat_capacity_MJ_per_m3_K": 2.22, "heat_carriers": {"median_free_path_nm": 54, "median_speed_km_per_s": 3.0, "median_lifetime_ps": 15, "percent_of_heat_capacity_that_carries_half_the_heat": 0.82}, "heat_carriers_along_the_best_direction": {"median_speed_km_per_s": 2.9, "median_lifetime_ps": 13, "percent_of_heat_capacity_that_carries_half_the_heat": 0.7}, "heat_carriers_along_the_worst_direction": {"median_speed_km_per_s": 1.8, "median_lifetime_ps": 25, "percent_of_heat_capacity_that_carries_half_the_heat": 0.25}, "frequency_below_which_heat_is_carried_cm-1": {"50%": 55, "90%": 120}, "percent_of_heat_by_frequency_cm-1": {"0 to 20": 6, "20 to 40": 23, "40 to 60": 31, "60 to 80": 13, "80 to 100": 12, "100 to 120": 5, "120 to 140": 3, "140 to 160": 2, "160 to 180": 1, "over 180": 4}, "percent_of_heat_by_branch": {"1": 20, "2": 24, "3": 37, "4": 5, "5": 2, "6": 1, "7 to 84": 11}, "modes_that_carry_the_most_heat": [{"branch": 3, "at": "q = (1/5, 0, 1/7)", "equivalent_wavevectors": 12, "frequency_cm-1": 57, "speed_km_per_s": 5.6, "lifetime_ps": 16, "percent_of_heat": 10.3}, {"branch": 3, "at": "q = (0, 0, 1/7)", "equivalent_wavevectors": 2, "frequency_cm-1": 46, "speed_km_per_s": 6.8, "lifetime_ps": 68, "percent_of_heat": 8.8}, {"branch": 2, "at": "q = (1/5, 0, 1/7)", "equivalent_wavevectors": 12, "frequency_cm-1": 38, "speed_km_per_s": 3.0, "lifetime_ps": 38, "percent_of_heat": 7.0}, {"branch": 3, "at": "q = (1/5, 0, 0)", "equivalent_wavevectors": 6, "frequency_cm-1": 38, "speed_km_per_s": 3.6, "lifetime_ps": 32, "percent_of_heat": 5.3}, {"branch": 3, "at": "q = (1/5, 0, 2/7)", "equivalent_wavevectors": 12, "frequency_cm-1": 95, "speed_km_per_s": 5.8, "lifetime_ps": 9.6, "percent_of_heat": 5.1}, {"branch": 1, "at": "q = (1/5, 0, 1/7)", "equivalent_wavevectors": 12, "frequency_cm-1": 27, "speed_km_per_s": 2.5, "lifetime_ps": 33, "percent_of_heat": 4.5}, {"branch": 2, "at": "q = (1/5, 0, 0)", "equivalent_wavevectors": 6, "frequency_cm-1": 28, "speed_km_per_s": 2.7, "lifetime_ps": 29, "percent_of_heat": 2.9}, {"branch": 1, "at": "q = (1/5, 0, 0)", "equivalent_wavevectors": 6, "frequency_cm-1": 19, "speed_km_per_s": 1.8, "lifetime_ps": 63, "percent_of_heat": 2.8}], "heat_capacity_weighted_anharmonic_linewidth_percent_of_frequency": 2.0, "cubic_forces_at_classical_thermal_displacements_percent_of_harmonic": 14, "four_phonon_percent_of_heat_carrying_phonons_scattering": 7, "tunnelling_percent_of_conductivity": 5}, "structure": {"cell": {"a": 7.749, "c": 7.12}, "sites": [["Al", "4f", "1/3", "2/3", 0.0562], ["Se", "6h", 0.3119, 0.0389, 0.25], ["O", "6h", 0.1264, 0.5302, 0.25], ["O", "12i", 0.1836, 0.755, 0.5646]], "relaxed_in": "r²SCAN", "starting_structure": "a guess, made by putting other elements into another crystal's structure, and relaxing or resizing it with learned potentials"}, "ground_state": {"method": "r²SCAN", "program": "dft", "energy_above_hull_meV_per_atom": 0, "magnetic_order": "none"}, "notes_on_the_results": {"notes": ["The conductivity would be 8% higher without four-phonon scattering, and unchanged in the relaxation-time approximation.", "Our own correction for the longest sound waves, which phono3py's mesh samples poorly, gives 16% of the conductivity.", "The grains' walls are taken to scatter every phonon. The conductivity in grains includes 0.34 W/(m K) of tunnelling, which was calculated again with the walls' scattering added to the modes' widths. The values by axis within one grain include tunnelling.", "Tunnelling isn't calculated again for the mean values without four-phonon scattering and with one isotope of each element, but is held at 0.33 W/(m K).", "By the fitted force constants, the lowest optical mode at Γ is 100 cm⁻¹, with 69% of its kinetic energy on O (61% on O2), 19% on Se and 12% on Al; and the lowest mode of the waves that double the cell, at M, is 36 cm⁻¹, moving the atoms mostly perpendicular to c, with 53% of its kinetic energy on Se, 33% on O (23% on O2 and 11% on O1) and 14% on Al. Under 40 cm⁻¹ the fit can be off by tens of cm⁻¹, and can hide a weak instability. A mode can be low because its atoms are heavy, so these shares needn't show which atom is held most loosely.", "A separate calculation of its harmonic spectrum, by frozen waves, found no imaginary mode at its own wavevectors."]}, "run_times": {"this_property": ["Drawing of randomly displaced supercells: 3 s on 4 vCPUs (Intel Xeon).", "r²SCAN single point, 52 runs: from 9 s (112 atoms, 2 k-points) to 41 s (140 atoms, 2×2×2 k-mesh) on 16 vCPUs (AMD EPYC), summing to 15 min.", "r²SCAN single point, 2 runs (84 atoms, 2 k-points): 22 s each on 4 vCPUs (AMD EPYC).", "r²SCAN DFPT permittivity and Born charges with their ground state (28 atoms, 36 k-points, further k-points of its own for the field's response): 18 s on 16 vCPUs (AMD EPYC).", "phono3py and FourPhonon, phonon Boltzmann transport with three-phonon scattering and randomly sampled four-phonon processes, after a fit of force constants to given forces (28 atoms, 175 three-phonon q-points): 2.8 min on 16 vCPUs (AMD EPYC).", "Together these used 5.0 vCPU-hours."]}}